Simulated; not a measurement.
{"material": "Im-3m Fe(100) on I-4 ZnGa₂Se₄(100)", "family": "metals on semiconductors and insulators", "design": {"substrate": "ZnGa2Se4", "film": "Fe", "fit": 1}, "method": "One abrupt interface between two stoichiometric slabs in vacuum, at 0 K, with the film strained to the substrate. Indices are on the axes of each space group's standard setting. Each crystal was relaxed beforehand in r²SCAN+rVV10 in VASP. The learned potential PET-MAD ranked its faces and endings, and with D3 chose the arrangement, and but for magnetic metals and some other magnets set the film's thinning and inner displacements and each slab's far face, which DFT holds as they are. r²SCAN+rVV10 in our DFT code (PAW, 480 eV, dipole correction) relaxed up to 6 Å on each side of the interface, and the same atoms of each slab alone, for up to three pairs of endings. The values are those of the pair with the highest work of separation less the cost of its two cuts, which is the potential's less what the bare slabs gain in DFT. Band edges are those of the unstrained bulk crystals in HSE06, plus any spin–orbit shift from r²SCAN in VASP, lined up by the atoms' potentials in each slab's middle, and followed to the interface along any field there.", "check_against_measurements": {"summary": "The barriers were compared with published measurements on 249 pairs, whatever face was measured and with a pair's two barriers related by its measured gap, and were 0.45 eV off for electrons and 0.53 for holes (root mean square), with the largest misses on wide gaps. Their differences between two substrates under one metal beat predicting none, though for electrons only narrowly without the gaps of over 5 eV, but those between two metals on one substrate didn't: they were 0.44 eV off against 0.38, though 70% of those measured at 0.2 eV or more had the right sign. The works were compared with those of 62 pairs, mostly from liquid drops on ceramics or glass and then raised by 28% (the median by which the solid metals' calculated surface energies exceed their liquids' measured surface tensions), and were 0.76 J/m² too high on average, most of all on nitrides, SiC and diamond, and their differences were worse than predicting none (1.04 against 0.54 J/m²). The dipole is unchecked. Where two metals' barriers were calculated to differ by 0.65 eV or more, the measured difference was typically a third of that, so a ranking of metals is the calculation's, and may not hold in real contacts. The 25 electron barriers that were calculated at 0.6 eV or less, with 1.5 eV or more for holes, were 0.5 eV too low on average. About a fifth of the library was added after this comparison: most of its magnets, ordered alloys and semimetals, every crystal of over 24 atoms, and those with Pr, Nd or a noble gas. Eleven electron barriers with those metals, seven of them Cr's, were then 0.77 eV off, or 0.43 without Cr on BN, which was 2.2 eV too low. Three more were stopped unfinished.", "properties": {"electron barrier": {"bar": "missed, with an error in a change of substrate of 0.63 eV, against a bar of 0.40 and 1.31 for predicting no change", "least_change_taken_as_resolved": "0.65 eV"}, "hole barrier": {"bar": "missed, with an error in a change of substrate of 0.80 eV, against a bar of 0.40 and 1.71 for predicting no change", "least_change_taken_as_resolved": "0.8 eV"}}, "failed": {"a barrier's change between two metals on one substrate": "an error of 0.44 eV, against a bar of 0.40 and 0.38 for predicting no change", "work of separation": "an error in a change of 1.04 J/m², against a bar of 0.45 and 0.54 for predicting no change"}}, "known_limit": "Against measurements of liquid metals on crystals with a gap, this method's works of separation did worse than predicting no change. They are those of ideal, clean faces, and can be many times the measured ones, above all on diamond, SiC and nitrides. Our DFT code often warns that a k-mesh, which is shifted off Γ, lacks the crystal's symmetry. For 107 bulk crystals with that warning, the HSE06 gaps were within 0.1 eV of VASP's. Its effect on the slabs is untested.", "warnings": ["Nothing tests how far the two crystals would react in time, or whether this interface could be grown. Other faces, endings or oxygen contents can give very different values."], "caution": "Some of these results are doubtful; see the notes after them.", "substrate": {"formula": "ZnGa2Se4", "space_group": "I-4", "lattice_lengths_A": [5.533, 5.533, 10.876], "face": "(100)", "cells_in_the_ending": 1, "outer_planes_before_relaxing": "Se₂, ZnGa₂ at 1.5 Å, Se₄ at 2.9 Å (the cut goes through a plane of Se₄, and leaves it partly filled, with Se₂)", "on_the_relaxed_bare_face": "each element's outermost atom lies at a depth of 0.0 Å for Se, 1.3 Å for Ga and 1.8 Å for Zn", "hse06_gap_eV": 2.43, "r2scan_rvv10_gap_without_spin_orbit_coupling_eV": 2.05, "spin_orbit_coupling_included": true, "bare_ionisation_energy_eV": 6.77, "bare_electron_affinity_eV": 4.34}, "film": {"formula": "Fe", "space_group": "Im-3m", "lattice_lengths_A": [2.855, 2.855, 2.855], "face": "(100)", "cells_in_the_ending": 1, "outer_planes_before_relaxing": "Fe, Fe at 1.4 Å, Fe at 2.9 Å", "note": "The lattice lengths are the unstrained crystal's, and the bare levels the strained film's.", "bare_work_function_eV": 3.99}, "fit": "8 cells of Fe(100) on 1 of ZnGa₂Se₄(100), with [001] along [010], in 60.2 Å² and 121 atoms; the film is strained by −3.1% and −4.8% in the plane and +4.3% along its normal", "values": {"electron_barrier_eV": 1.33, "hole_barrier_eV": 1.1, "work_of_separation_J_per_m2": 1.54, "shortest_distance_across_A": 2.43, "interface_dipole_eV": -1.68}, "standard_errors": {}, "definitions": {"electron_barrier_eV": "The substrate's conduction edge less the Fermi level.", "hole_barrier_eV": "The Fermi level less the substrate's valence edge.", "work_of_separation_J_per_m2": "The energy to part the interface into two relaxed slabs, with the film still strained.", "shortest_distance_across_A": "The shortest distance between an atom of the substrate and one of the film.", "interface_dipole_eV": "How far joining raises the film's levels against the substrate's, from where a common vacuum level puts them."}, "search": ["the learned potential PET-MAD, with D3's dispersion, relaxed 32 placings, and has a work of separation of 2.50 J/m² for this one", "ZnGa₂Se₄ ends, before relaxing and in one cell of its face, in Se₂, ZnGa₂ at 1.5 Å, Se₄ at 2.9 Å (the cut goes through a plane of Se₄, and leaves it partly filled, with Se₂)", "the potential has no spin, and was given Cr in place of Fe", "in the search, ferromagnetic Fe kept its bulk's structure throughout"], "other_endings": [], "bonding": "shortest distance across 2.43 Å (Fe–Se, the film's atom first); contacts within 1.17 times their covalent radii and 0.7 Å of both atoms' shortest: Fe–Se 16.6 per nm² at 2.43–2.93 Å, Fe–Zn 1.7 per nm² at 2.47 Å, Fe–Ga 6.6 per nm² at 2.50–2.79 Å", "structure": {"cell_A": [[5.533, 0.0, 0.0], [0.0, 10.876, 0.0], [0.0, 0.0, 46.08]], "symbols": "Se Se Zn Ga Ga Se Se Se Se Zn Ga Ga Se Se Se Se Zn Ga Ga Se Se Se Se Zn Ga Ga Se Se Se Se Zn Ga Ga Se Se Se Se Zn Ga Ga Se Se Se Se Zn Ga Ga Se Se Fe Fe Fe Fe Fe Fe Fe Fe Fe Fe Fe Fe Fe Fe Fe Fe Fe Fe Fe Fe Fe Fe Fe Fe Fe Fe Fe Fe Fe Fe Fe Fe Fe Fe Fe Fe Fe Fe Fe Fe Fe Fe Fe Fe Fe Fe Fe Fe Fe Fe Fe Fe Fe Fe Fe Fe Fe Fe Fe Fe Fe Fe Fe Fe Fe Fe Fe Fe Fe Fe Fe Fe", "substrate_atoms": 49, "positions_from_the_learned_potential_A": [[1.45, 1.27, 6.68], [4.11, 4.16, 6.78], [0.33, 0.43, 8.52], [5.2, 5.01, 8.61], [2.74, 2.65, 8.03], [4.11, 6.92, 9.55], [1.46, 9.43, 9.59], [1.4, 3.94, 9.74], [4.12, 1.5, 9.75], [2.76, 5.48, 11.06], [2.79, 10.86, 11.04], [0.01, 8.17, 11.06], [1.34, 1.43, 12.36], [4.23, 4.01, 12.39], [4.06, 9.43, 12.5], [1.44, 6.89, 12.53], [0.0, 0.0, 13.83], [0.0, 5.44, 13.83], [2.77, 2.72, 13.83], [4.1, 6.89, 15.12], [1.47, 9.43, 15.16], [1.29, 3.99, 15.27], [4.2, 1.45, 15.3], [2.77, 5.44, 16.59], [2.77, 0.0, 16.59], [0.0, 8.16, 16.59], [1.33, 1.45, 17.89], [4.24, 3.99, 17.92], [4.06, 9.43, 18.03], [1.44, 6.89, 18.07], [0.0, 0.0, 19.36], [0.0, 5.44, 19.36], [2.77, 2.72, 19.36], [4.09, 6.87, 20.66], [1.46, 9.34, 20.57], [1.31, 4.01, 20.82], [4.21, 1.44, 20.82], [2.73, 5.5, 22.2], [2.73, 10.79, 21.98], [0.03, 8.12, 22.1], [1.33, 1.23, 23.34], [4.29, 4.38, 23.75], [4.2, 9.56, 23.45], [1.28, 6.86, 23.69], [2.77, 8.37, 25.1], [4.18, 6.06, 25.81], [3.0, 2.48, 24.34], [1.39, 3.46, 26.0], [4.18, 0.75, 25.95], [2.82, 10.2, 39.4], [4.2, 8.84, 37.91], [2.82, 10.2, 36.42], [4.2, 8.84, 34.93], [2.82, 10.2, 33.44], [4.2, 8.84, 31.95], [2.82, 10.2, 30.46], [4.2, 8.84, 28.97], [2.82, 10.2, 27.49], [2.82, 7.48, 39.4], [4.2, 6.12, 37.91], [2.82, 7.48, 36.42], [4.2, 6.12, 34.93], [2.82, 7.48, 33.44], [4.2, 6.12, 31.95], [2.82, 7.48, 30.46], [4.2, 6.12, 28.97], [2.82, 7.48, 27.49], [2.82, 4.76, 39.4], [4.2, 3.4, 37.91], [2.82, 4.76, 36.42], [4.2, 3.4, 34.93], [2.82, 4.76, 33.44], [4.2, 3.4, 31.95], [2.82, 4.76, 30.46], [4.2, 3.4, 28.97], [2.82, 4.76, 27.49], [2.82, 2.04, 39.4], [4.2, 0.68, 37.91], [2.82, 2.04, 36.42], [4.2, 0.68, 34.93], [2.82, 2.04, 33.44], [4.2, 0.68, 31.95], [2.82, 2.04, 30.46], [4.2, 0.68, 28.97], [2.82, 2.04, 27.49], [0.05, 10.2, 39.4], [1.44, 8.84, 37.91], [0.05, 10.2, 36.42], [1.44, 8.84, 34.93], [0.05, 10.2, 33.44], [1.44, 8.84, 31.95], [0.05, 10.2, 30.46], [1.44, 8.84, 28.97], [0.05, 10.2, 27.49], [0.05, 7.48, 39.4], [1.44, 6.12, 37.91], [0.05, 7.48, 36.42], [1.44, 6.12, 34.93], [0.05, 7.48, 33.44], [1.44, 6.12, 31.95], [0.05, 7.48, 30.46], [1.44, 6.12, 28.97], [0.05, 7.48, 27.49], [0.05, 4.76, 39.4], [1.44, 3.4, 37.91], [0.05, 4.76, 36.42], [1.44, 3.4, 34.93], [0.05, 4.76, 33.44], [1.44, 3.4, 31.95], [0.05, 4.76, 30.46], [1.44, 3.4, 28.97], [0.05, 4.76, 27.49], [0.05, 2.04, 39.4], [1.44, 0.68, 37.91], [0.05, 2.04, 36.42], [1.44, 0.68, 34.93], [0.05, 2.04, 33.44], [1.44, 0.68, 31.95], [0.05, 2.04, 30.46], [1.44, 0.68, 28.97], [0.05, 2.04, 27.49]], "relaxed_positions_A": [[1.45, 1.27, 6.68], [4.11, 4.16, 6.78], [0.33, 0.43, 8.52], [5.2, 5.01, 8.61], [2.74, 2.65, 8.03], [4.11, 6.92, 9.55], [1.46, 9.43, 9.59], [1.4, 3.94, 9.74], [4.12, 1.5, 9.75], [2.76, 5.48, 11.06], [2.79, 10.86, 11.04], [0.01, 8.17, 11.06], [1.34, 1.43, 12.36], [4.23, 4.01, 12.39], [4.06, 9.43, 12.5], [1.44, 6.89, 12.53], [0.0, 0.0, 13.83], [0.0, 5.44, 13.83], [2.77, 2.72, 13.83], [4.1, 6.89, 15.12], [1.47, 9.43, 15.16], [1.29, 3.99, 15.27], [4.2, 1.45, 15.3], [2.77, 5.44, 16.59], [2.77, 0.0, 16.59], [0.0, 8.16, 16.59], [1.33, 1.45, 17.89], [4.24, 3.99, 17.92], [4.06, 9.43, 18.03], [1.44, 6.89, 18.07], [0.0, 0.0, 19.36], [0.0, 5.44, 19.36], [2.77, 2.72, 19.36], [4.06, 6.87, 20.63], [1.46, 9.36, 20.59], [1.29, 3.99, 20.82], [4.2, 1.45, 20.83], [2.73, 5.47, 22.16], [2.71, 10.82, 22.01], [-0.01, 8.14, 22.06], [1.33, 1.2, 23.48], [4.34, 4.33, 23.66], [4.2, 9.57, 23.45], [1.21, 6.8, 23.64], [2.77, 8.21, 24.95], [4.35, 6.05, 25.58], [2.99, 2.53, 24.39], [1.55, 3.7, 26.13], [4.31, 0.83, 26.02], [3.0, 10.3, 39.49], [4.38, 8.94, 38.0], [3.0, 10.3, 36.51], [4.38, 8.94, 35.02], [3.0, 10.3, 33.53], [4.39, 8.95, 32.03], [3.01, 10.28, 30.48], [4.44, 8.92, 28.91], [2.9, 10.07, 27.29], [3.0, 7.58, 39.49], [4.38, 6.22, 38.0], [3.0, 7.58, 36.51], [4.38, 6.22, 35.02], [3.0, 7.58, 33.53], [4.38, 6.22, 32.03], [3.03, 7.61, 30.53], [4.39, 6.29, 29.07], [3.19, 7.52, 27.29], [3.0, 4.86, 39.49], [4.38, 3.5, 38.0], [3.0, 4.86, 36.51], [4.38, 3.5, 35.02], [3.0, 4.86, 33.53], [4.38, 3.49, 32.01], [2.98, 4.86, 30.52], [4.36, 3.53, 29.02], [3.03, 5.01, 27.53], [3.0, 2.14, 39.49], [4.38, 0.78, 38.0], [3.0, 2.14, 36.51], [4.38, 0.78, 35.02], [3.0, 2.14, 33.53], [4.38, 0.78, 32.01], [2.99, 2.12, 30.48], [4.36, 0.74, 28.95], [2.91, 2.13, 27.53], [0.23, 10.3, 39.49], [1.62, 8.94, 38.0], [0.23, 10.3, 36.51], [1.62, 8.94, 35.02], [0.23, 10.3, 33.53], [1.63, 8.96, 32.03], [0.23, 10.29, 30.47], [1.66, 8.89, 28.96], [0.35, 10.2, 27.38], [0.23, 7.58, 39.49], [1.62, 6.22, 38.0], [0.23, 7.58, 36.51], [1.62, 6.22, 35.02], [0.23, 7.58, 33.53], [1.62, 6.22, 32.02], [0.26, 7.61, 30.53], [1.63, 6.28, 29.02], [0.45, 7.58, 27.25], [0.23, 4.86, 39.49], [1.62, 3.5, 38.0], [0.23, 4.86, 36.51], [1.62, 3.5, 35.02], [0.23, 4.86, 33.53], [1.61, 3.49, 32.01], [0.23, 4.87, 30.52], [1.59, 3.52, 29.02], [0.09, 5.08, 27.51], [0.23, 2.14, 39.49], [1.62, 0.78, 38.0], [0.23, 2.14, 36.51], [1.62, 0.78, 35.02], [0.23, 2.14, 33.53], [1.61, 0.77, 32.01], [0.22, 2.12, 30.47], [1.61, 0.72, 28.94], [0.18, 2.19, 27.51]], "largest_force_eV_per_A": 0.072}, "notes_on_the_results": {"warnings": ["ZnGa₂Se₄'s bare levels, and so the dipole, are those of its partly filled plane, and may be far from a real surface's. So may the line-up, where the crystals hardly bond.", "The joined cell has rearranged, moving an atom of Zn in ZnGa₂Se₄ by 3.9 Å, and another search could end elsewhere.", "The crystals have begun to react or mix, and the values include that. These atoms have lost at least half of their shortest bonds to their own crystal, and are bonded to the other: 1 Ga of ZnGa₂Se₄ (from Se to Fe), 1 Se of ZnGa₂Se₄ (from Ga to Fe) and 1 Se of ZnGa₂Se₄ (from Zn to Fe)."]}, "run_times": ["structure search with the learned potential PET-MAD and D3 (121 atoms): 334 s on 16 vCPUs (AMD EPYC).", "r²SCAN+rVV10 potentials and edges of a bulk crystal in our DFT code (7 atoms): 11 s on 16 vCPUs (AMD EPYC).", "HSE06 band edges of a bulk crystal in our DFT code (7 atoms): 11 s on 16 vCPUs (AMD EPYC).", "r²SCAN+rVV10 relaxation of a slab in our DFT code, 4 runs (49 to 121 atoms): 57 to 3,858 s each on 16 vCPUs (AMD EPYC).", "r²SCAN+rVV10 single point of a slab in our DFT code (121 atoms): 487 s on 60 vCPUs (AMD EPYC).", "r²SCAN+rVV10 single point of a slab in our DFT code, 2 runs (49 to 72 atoms): 82 to 163 s each on 16 vCPUs (AMD EPYC)."]}